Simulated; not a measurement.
{"formula": "Zn4P6N12Te", "space_group": "I-43m", "property": "surface energy and band edges", "of": {"face": "(1 0 0)", "terminations": ["4 N, with 2 Zn at 0.32 Å beneath it as cut", "2 N, with P4Te at 0.69 Å beneath it as cut"]}, "method": {"name": "r²SCAN on a slab", "program": "dft"}, "notes": ["The cut breaks 5.8 P–N (1.63 Å), 2.9 Zn–N (2.02 Å) and 2.9 Zn–Te (2.59 Å) bonds per nm², for the two new faces together.", "The slab's two sides differ, so its energy and stress are their means, and any pair of numbers is in the order of the terminations.", "The slab is bare and stoichiometric. A learned potential (PET-OMat) chose its cut.", "The values leave out spin–orbit coupling.", "The remaining notes are on the crystal's structure and ground state.", "The gap in r²SCAN is typically 20 to 30% too narrow, by our tests.", "With spin–orbit coupling a gap in r²SCAN is usually too narrow, so it needn't be nearer the real one than the gap without."], "caution": "Some of these results are doubtful; see the notes after them.", "structure": {"cell": {"a": 8.3}, "sites": [["Zn", "8c", 0.1804, 0.1804, 0.1804], ["P", "12d", 0.25, 0.5, 0], ["N", "24g", 0.1423, 0.1423, 0.4172], ["Te", "2a", 0, 0, 0]], "relaxed_in": "r²SCAN", "starting_structure": "a guess, made by putting other elements into another crystal's structure, and relaxing or resizing it with learned potentials", "slab": {"atoms": 115, "thickness_A": 20.8, "surface_cell": {"a": 8.3, "b": 8.3, "gamma": 90.0}}}, "values": {"mean_surface_energy_J_per_m2": null, "ionisation_energy_eV": null, "electron_affinity_eV": null}, "ground_state": {"method": "r²SCAN", "program": "dft", "energy_above_hull_meV_per_atom": 0, "magnetic_order": "none"}, "notes_on_the_results": {"notes": ["As cut, the slab has an electric field inside, from a polar cut or from charge that passes between its sides, and it wasn't relaxed. Another termination of this face needn't have one. Such a field tilts a slab's levels, and makes its energy depend on its thickness. So its figures are unreliable, and none is given as a value."], "on_the_method": {"known_error": "None applies, since it gives no value."}}, "run_times": {"this_property": ["The learned potential PET-OMat, first guess at the structure, which DFT may not use (23 atoms): 10 s on 4 vCPUs (AMD EPYC).", "The learned potential PET-OMat, screening and relaxations of candidate slabs, 4 runs: from 2.2 min (at most 128 atoms, 1 face) to 6.7 min (at most 128 atoms, 6 faces) on 16 vCPUs (AMD EPYC), summing to 17 min.", "r²SCAN single point, 20 runs: from 20 s (69 atoms, 9 k-points, cell with vacuum) to 6.9 min (138 atoms, 40 k-points, cell with vacuum) on 16 vCPUs (AMD EPYC), summing to 36 min.", "r²SCAN single point, 5 runs: from 13 s (23 atoms, 54 k-points) to 50 s (46 atoms, 30 k-points) on 4 vCPUs (AMD EPYC), summing to 2.4 min.", "r²SCAN relaxation in a fixed cell, 7 runs (cell with vacuum): from 24 s (69 atoms, 4 k-points, 6 steps) to 9.0 min (138 atoms, 24 k-points, 9 steps) on 16 vCPUs (AMD EPYC), summing to 20 min.", "r²SCAN single point with band energies, 2 runs (cell with vacuum): 78 s (115 atoms, 9 k-points, bands at 16 k-points) and 3.7 min (138 atoms, 12 k-points, bands at 17 k-points) on 16 vCPUs (AMD EPYC).", "r²SCAN single point with band energies (23 atoms, 3×3×3 k-mesh, bands at 1 k-point): 9 s on 4 vCPUs (AMD EPYC).", "HSE06 single point with band energies (23 atoms, 3×3×3 k-mesh, bands at 5 k-points): 25 s on 16 vCPUs (AMD EPYC).", "HSE06 single point, 3 runs (cell with vacuum): from 76 s (69 atoms, 4 k-points) to 5.8 min (92 atoms, 6 k-points) on 16 vCPUs (AMD EPYC), summing to 12 min.", "Together these used 24 vCPU-hours.", "These runs were for 6 cuts of its faces together."]}}